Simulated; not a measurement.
{"series": "Pairs of Na on a site of Mg with a defect on a site of Mg in rock-salt MgO, at the charge +1", "what_changes": "the partner", "about": "These values are gathered from the members' own records, and the series may have further members that aren't given here. A pair of members is compared in the methods that have both. The methods disagree on it if two put it in opposite orders, each by more than any stated margin, and it's otherwise too close to tell if one is within that margin. Signs are counted likewise. A percentage is null where the mean size is within the margin. Agreement between methods doesn't show that they're right.", "quantities": [{"quantity": "the relaxation volume with the Fermi level tied to the conduction band's edge, in Å³", "methods_and_checks": ["Plane-wave PAW DFT, from supercells' stresses, with each method on its own lattice. Against measurements, and as a share of their mean size, HSE06 missed the volumes of 12 dopants in Si, Ge, GaAs and diamond by 20% on average, the pressure shifts of 16 levels in Si, Ge, GaAs and InP by 19%, and the traceless dipoles of 6 defects in Si and diamond by 26%, with every clear sign right. Most of those levels' shifts are largely the band's own. No other host was checked, and so no oxide or nitride."], "members": [{"member": "B on a site of Mg", "HSE06": 19.4, "DD-r²SCAN": 18.7, "r²SCAN": 17.8}, {"member": "Ti on a site of Mg", "HSE06": 15.8, "DD-r²SCAN": 15.6, "r²SCAN": 15.3}, {"member": "a vacancy of Mg", "HSE06": 18.7, "DD-r²SCAN": 19.2, "r²SCAN": 15.9}], "agreement": {"margin": 0.7, "all methods": {"on_each_member's_sign": {"agree": 3, "disagree": 0}, "on_each_pair's_order": {"agree": 1, "disagree": 0, "too_close_to_tell": 2}}, "DD-r²SCAN against HSE06": {"on_each_member's_sign": {"agree": 3, "disagree": 0}, "on_each_pair's_order": {"agree": 2, "disagree": 0, "too_close_to_tell": 1}, "mean_difference": -0.133, "mean_absolute_difference_as_percent_of_the_mean_size": 2.6, "mean_absolute_difference_in_changes_between_members_as_percent_of_their_mean_size": 33.3}, "r²SCAN against HSE06": {"on_each_member's_sign": {"agree": 3, "disagree": 0}, "on_each_pair's_order": {"agree": 1, "disagree": 0, "too_close_to_tell": 2}, "mean_difference": -1.63, "mean_absolute_difference_as_percent_of_the_mean_size": 9.1, "mean_absolute_difference_in_changes_between_members_as_percent_of_their_mean_size": 63.9}}}]}